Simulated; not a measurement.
{"series": "On chlorinated monoclinic HfO₂(-111), with 9.2 Cl per nm², one Hf atom takes one CO after another", "what_changes": "their number", "about": "These values are gathered from the members' own records, and the series may have further members that aren't given here. A pair of members is compared in the methods that have both. The methods disagree on it if two put it in opposite orders, each by more than any stated margin, and it's otherwise too close to tell if one is within that margin. Signs are counted likewise. A percentage is null where the mean size is within the margin. Agreement between methods doesn't show that they're right.", "quantities": [{"quantity": "the energy of the whole removal from this site, in eV", "methods_and_checks": ["A model of a step in thermal atomic layer etching. Materials and reagents are varied systematically, so this pair needn't be a known or workable etch. Each value is the energy of its equation's right side less the left, so a large positive one is a very unfavourable step. What isn't in square brackets is a gas. Each gas is the one written molecule, though some would condense or form dimers, as those of Al and Ga do strongly. Plane-wave PAW DFT, with no zero-point terms. Learned potentials proposed the structures, r²SCAN+rVV10 converged them, and any other method is a single point on those. RPBE has no dispersion term, so can put a state that dispersion binds, as it does a large adsorbed molecule, far too high. This sort of step hasn't been checked against measurements on surfaces. With two or more ligands on the atom, one search alone can miss a far lower form. "], "members": [{"member": "1", "note": "[surface] + CO → [vacancy] + HfCl₄(CO). It starts from a rebuilt surface, 0.76 eV below the prepared one in r²SCAN+rVV10, in which the Hf atom has already come out onto the surface, 3.2 Å from its site, and has 5 Cl and 1 O as neighbours. Some O and Cl have also changed sites. Around the vacancy, 1 of the surface's own O has changed site. That state's energy includes this, on which the methods can differ much. Its own record lists a doubt.", "r²SCAN+rVV10": 1.94, "HSE06-D3(BJ)": 2.23, "rev-vdW-DF2": 1.57, "RPBE": -0.03, "ωB97M-V": 2.28}, {"member": "2", "note": "[surface] + 2 CO → [vacancy] + HfCl₄(CO)₂. It starts from a rebuilt surface, 0.76 eV below the prepared one in r²SCAN+rVV10, in which the Hf atom has already come out onto the surface, 3.2 Å from its site, and has 5 Cl and 1 O as neighbours. Some O and Cl have also changed sites. Around the vacancy, 1 of the surface's own O has changed site. That state's energy includes this, on which the methods can differ much. Its own record lists a doubt.", "r²SCAN+rVV10": 1.63, "HSE06-D3(BJ)": 1.99, "rev-vdW-DF2": 1.32, "RPBE": -0.02, "ωB97M-V": 2.09}], "agreement": {"margin": 0.03, "all methods but RPBE": {"on_each_member's_sign": {"agree": 2, "disagree": 0}, "on_each_pair's_order": {"agree": 1, "disagree": 0}}, "all methods": {"on_each_member's_sign": {"agree": 0, "disagree": 0, "too_close_to_tell": 2}, "on_each_pair's_order": {"agree": 0, "disagree": 0, "too_close_to_tell": 1}}, "HSE06-D3(BJ) against r²SCAN+rVV10": {"on_each_member's_sign": {"agree": 2, "disagree": 0}, "on_each_pair's_order": {"agree": 1, "disagree": 0}, "mean_difference": 0.325, "mean_absolute_difference_as_percent_of_the_mean_size": 18.2, "mean_absolute_difference_in_changes_between_members_as_percent_of_their_mean_size": 22.6}, "rev-vdW-DF2 against r²SCAN+rVV10": {"on_each_member's_sign": {"agree": 2, "disagree": 0}, "on_each_pair's_order": {"agree": 1, "disagree": 0}, "mean_difference": -0.34, "mean_absolute_difference_as_percent_of_the_mean_size": 19.0, "mean_absolute_difference_in_changes_between_members_as_percent_of_their_mean_size": 19.4}, "ωB97M-V against r²SCAN+rVV10": {"on_each_member's_sign": {"agree": 2, "disagree": 0}, "on_each_pair's_order": {"agree": 1, "disagree": 0}, "mean_difference": 0.4, "mean_absolute_difference_as_percent_of_the_mean_size": 22.4, "mean_absolute_difference_in_changes_between_members_as_percent_of_their_mean_size": 38.7}, "RPBE against r²SCAN+rVV10": {"on_each_member's_sign": {"agree": 0, "disagree": 0, "too_close_to_tell": 2}, "on_each_pair's_order": {"agree": 0, "disagree": 0, "too_close_to_tell": 1}, "mean_difference": -1.81, "mean_absolute_difference_as_percent_of_the_mean_size": 101.4, "mean_absolute_difference_in_changes_between_members_as_percent_of_their_mean_size": 103.2}}}]}